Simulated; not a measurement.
{"formula": "Ti6Mn5Au", "space_group": "Immm", "property": "Bader charges", "method": {"name": "r²SCAN, with Bader's analysis of the density", "program": "our DFT code", "known_error": "In our tests on over 100 crystals, our DFT code's and VASP's mean charges of an element differed by 0.01 e in the median, and by about 0.3 e at most, in perchlorates, where our DFT code's match a calculation with all the electrons."}, "notes": ["Sites are numbered by element in the order of the structure's list, and are given only where an element's atoms differ by 0.05 e or more.", "A Bader charge is not an oxidation state: in a salt it's usually smaller, and in an alloy it also counts how the atoms share the space.", "Our own script averages the atoms' charges, and gives any maximum of the density on a bond between two like atoms of a non-metal or metalloid to those atoms.", "Electrons between the atoms, as in an electride, count as an atom's unless the density has a maximum there.", "The values leave out spin–orbit coupling.", "The remaining notes are on the crystal's structure and ground state.", "r²SCAN can give a metal moments that are too large, or that the real one lacks, and can choose the wrong order.", "r²SCAN's large moments on Mn made several metals' volumes over 5% too large in our tests."], "structure": {"cell": {"a": 4.363, "b": 6.29, "c": 13.145}, "sites": [["Ti", "4g", 0, 0.23, 0], ["Ti", "8l", 0, 0.2577, 0.33], ["Mn", "2b", 0, 0.5, 0.5], ["Mn", "4i", 0, 0, 0.1684], ["Mn", "4j", 0.5, 0, 0.3303], ["Au", "2c", 0.5, 0.5, 0]], "relaxed_in": "r²SCAN", "starting_structure": "a guess, made by putting other elements into another crystal's structure, and relaxing or resizing it with learned potentials"}, "values": {"mean_charges_e": {"Ti": 1.09, "Mn": -0.91, "Au": -1.95}, "charges_of_unlike_sites_e": {"Mn1": -0.93, "Mn2": -1.06, "Mn3": -0.77}, "mean_basin_volumes_Å3": {"Ti": 11.2, "Mn": 17.6, "Au": 25.0}}, "ground_state": {"method": "r²SCAN", "program": "our DFT code", "energy_above_hull_meV_per_atom": 37, "magnetic_order": "ferrimagnetic"}, "run_times": {"this_property": ["Our DFT code, r²SCAN single point with Bader charges (12 atoms, 480 k-points, spin-polarised): 62 s on 16 vCPUs (AMD EPYC)."]}}